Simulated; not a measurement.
{"property": "segregation of a dopant, solute or vacancy to a planar fault", "host": "AlN", "host_structure": "wurtzite", "fault": "I1 stacking fault on (0 0 0 1)", "guest": "interstitial H, at a charge of +1", "series": ["Interstitials at the I1 stacking fault on (0 0 0 1) in wurtzite AlN"], "definition": "A segregation energy is that of the cell with the guest at a site, less that with it at the reference, 12.3 Å from the fault's middle. A negative one means that the fault binds the guest. The cell has a uniform background of opposite charge, and no free carriers. The record is for this charge alone, which needn't be the stable one. The fault is polar: in r²SCAN an electron's potential energy steps by −0.291 eV across it, as the height rises towards the cation face. So a positive guest lies 0.291 eV higher anywhere above the fault, until free carriers screen the step. Its energies are shifted to count from the crystal on the other side, with the repeated cell's own field taken out. Every method takes r²SCAN's step, so they agree more than they otherwise would.", "method": "r²SCAN, with plane waves and PAW, in a fixed periodic cell of 264 sites, in which the faults lie 27 Å apart and the guest 10.8 Å from its images. The learned potential PET-MAD, which knows no charge, relaxed 35 starts, in the empty spheres and bonds near the fault and far from it. r²SCAN relaxed every atom from 26 starts, among them the potential's lowest forms, shaken and without symmetry. The plane waves faded out smoothly about a cutoff of 510 eV, with Gaussian smearing of 0.01 eV, and energies are taken to zero width. The k-mesh was 2×2×1, shifted off Γ. The DFT code's search for lower electronic states ran on each final structure, and included magnetic ones. HSE06 and PBEsol repeated the main sites as single points on r²SCAN's structures, at 480 and 480 eV. The structures were scaled by 1.002 for PBEsol, which brings the pure host to that functional's own volume. There is no spin–orbit coupling, and no vibration or temperature. Neighbours are listed out to 2.30 Å, or to 1.22 times the nearest one's distance if that is more.", "known_errors": "No segregation energy has been checked against a measurement. Wider or longer cells moved ten guests' energies by 0.003 eV (3%) on average, and at most by 0.019. A search with about three times the starts, and harder shakes, changed one of 32 cases drawn at random by over 0.01 eV: an interstitial H, by 0.08. None of those guests had a lone pair.", "segregation_energy_on_the_lowest_site_found_in_the_fault's_own_layers_eV": {"r2SCAN": 0.012, "HSE06": 0.011, "PBEsol": -0.056}, "agreement": "The methods disagree on the sign. They span 0.068, or 258% of their mean size.", "lowest_site_near_the_fault": {"height_ang": -2.33, "segregation_energy_eV": {"r2SCAN": -0.029, "HSE06": -0.031, "PBEsol": -0.022}}, "sites": [{"height_ang": 0.17, "segregation_energy_eV": {"r2SCAN": 0.028}, "r2SCAN": {"neighbours_ang": "1 N at 1.010, 1 Al at 1.978", "bader_charge_e": 0.23, "gap_on_a_mesh_that_misses_the_band_edges_eV": 4.97}}, {"height_ang": 0.39, "segregation_energy_eV": {"r2SCAN": 0.174}, "r2SCAN": {"neighbours_ang": "1 N at 1.038, 1 Al at 1.923, 2 Al at 2.064, 1 N at 2.088", "bader_charge_e": 0.38, "gap_on_a_mesh_that_misses_the_band_edges_eV": 4.85}}, {"height_ang": -0.42, "segregation_energy_eV": {"r2SCAN": 0.012, "HSE06": 0.011, "PBEsol": -0.056}, "r2SCAN": {"neighbours_ang": "1 N at 1.036, 3 Al at 2.013, 3 N at 2.232", "bader_charge_e": 0.39, "gap_on_a_mesh_that_misses_the_band_edges_eV": 4.84}}, {"height_ang": -1.93, "segregation_energy_eV": {"r2SCAN": 0.134}, "r2SCAN": {"neighbours_ang": "1 N at 1.033, 2 Al at 1.982, 1 Al at 2.044, 2 N at 2.247", "bader_charge_e": 0.36, "gap_on_a_mesh_that_misses_the_band_edges_eV": 4.85}}, {"height_ang": 2.01, "segregation_energy_eV": {"r2SCAN": 0.474}, "r2SCAN": {"neighbours_ang": "1 N at 1.025, 3 Al at 1.989, 1 Al at 2.098, 3 N at 2.272", "bader_charge_e": 0.32, "gap_on_a_mesh_that_misses_the_band_edges_eV": 4.82}}, {"height_ang": -2.33, "segregation_energy_eV": {"r2SCAN": -0.029, "HSE06": -0.031, "PBEsol": -0.022}, "r2SCAN": {"neighbours_ang": "1 N at 1.009, 1 Al at 1.965", "bader_charge_e": 0.22, "gap_on_a_mesh_that_misses_the_band_edges_eV": 5.1}}, {"height_ang": -2.99, "segregation_energy_eV": {"r2SCAN": 0.269}, "r2SCAN": {"neighbours_ang": "1 N at 1.025, 3 Al at 1.991, 1 Al at 2.092, 3 N at 2.265", "bader_charge_e": 0.33, "gap_on_a_mesh_that_misses_the_band_edges_eV": 5.0}}, {"height_ang": 3.11, "segregation_energy_eV": {"r2SCAN": 0.425}, "r2SCAN": {"neighbours_ang": "1 N at 1.034, 2 Al at 1.972, 1 Al at 2.055, 2 N at 2.232", "bader_charge_e": 0.36, "gap_on_a_mesh_that_misses_the_band_edges_eV": 4.83}}, {"height_ang": -4.4, "segregation_energy_eV": {"r2SCAN": 0.118}, "r2SCAN": {"neighbours_ang": "1 N at 1.033, 2 Al at 1.977, 1 Al at 2.055, 2 N at 2.240", "bader_charge_e": 0.36, "gap_on_a_mesh_that_misses_the_band_edges_eV": 5.06}}, {"height_ang": 4.51, "segregation_energy_eV": {"r2SCAN": 0.563}, "r2SCAN": {"neighbours_ang": "1 N at 1.025, 3 Al at 1.991, 1 Al at 2.089, 3 N at 2.263", "bader_charge_e": 0.34, "gap_on_a_mesh_that_misses_the_band_edges_eV": 4.95}}, {"height_ang": -11.88, "segregation_energy_eV": {"r2SCAN": 0.116}, "r2SCAN": {"neighbours_ang": "1 N at 1.033, 2 Al at 1.977, 1 Al at 2.055, 2 N at 2.240", "bader_charge_e": 0.36, "gap_on_a_mesh_that_misses_the_band_edges_eV": 5.17}}, {"height_ang": 11.98, "segregation_energy_eV": {"r2SCAN": 0.555}, "r2SCAN": {"neighbours_ang": "1 N at 1.025, 3 Al at 1.991, 1 Al at 2.091, 3 N at 2.264", "bader_charge_e": 0.33, "gap_on_a_mesh_that_misses_the_band_edges_eV": 5.14}}, {"height_ang": -12.3, "role": "the reference", "stands_at_eV": 0.0, "r2SCAN": {"neighbours_ang": "1 N at 1.009, 1 Al at 1.959", "bader_charge_e": 0.22, "gap_on_a_mesh_that_misses_the_band_edges_eV": 5.13}}, {"height_ang": -12.95, "segregation_energy_eV": {"r2SCAN": 0.263}, "r2SCAN": {"neighbours_ang": "1 N at 1.025, 3 Al at 1.991, 1 Al at 2.091, 3 N at 2.264", "bader_charge_e": 0.33, "gap_on_a_mesh_that_misses_the_band_edges_eV": 5.19}}], "clean_fault_r2SCAN": {"energy_mJ_per_m2": 105, "expansion_along_the_normal_ang": 0.036, "volume_for_each_site_ang3": 10.42}, "perfect_crystal_r2SCAN": {"space_group": "P6_3mc (186)", "unstrained_cell_to_which_the_indices_refer": {"a_ang": 3.107, "b_ang": 3.107, "c_ang": 4.979, "alpha": 90.0, "beta": 90.0, "gamma": 120.0}, "bulk_modulus_at_fixed_shape_and_sites_GPa": 211, "unstrained_gap_eV": 4.91}, "structures_r2SCAN": {"about": "The atoms are those nearest the guest, in Å from it, with z along the fault's normal.", "cell_ang": [[9.321, -5.382, 0.0], [0.0, 10.763, 0.0], [-1.554, 0.897, 27.42]], "at_a_height_of_-0.42_ang": ["H 0.000 0.000 0.000", "N 0.000 0.000 -1.036", "Al 1.675 0.967 -0.561", "Al -1.675 0.967 -0.561", "Al 0.000 -1.934 -0.561", "N 0.000 -1.790 1.334", "N 1.550 0.895 1.334", "N -1.550 0.895 1.334", "Al -1.566 -0.904 1.973", "Al 0.000 1.808 1.973", "Al 1.566 -0.904 1.973", "Al 0.000 0.000 -3.089", "N 1.560 2.713 -1.153", "N -3.130 -0.006 -1.153", "N -1.559 2.713 -1.153", "N 3.130 -0.006 -1.153", "N -1.570 -2.708 -1.153", "N 1.570 -2.708 -1.153"], "at_the_reference": ["H 0.000 0.000 0.000", "N -0.001 0.001 1.009", "Al -0.002 0.001 -1.959", "Al -0.001 -1.850 1.436", "Al 1.602 0.927 1.436", "Al -1.605 0.926 1.436", "N -0.001 -1.826 -1.790", "N 1.581 0.915 -1.790", "N -1.584 0.915 -1.790", "N 3.099 0.006 0.770", "N 1.544 -2.687 0.770", "N 1.554 2.683 0.770", "N -1.547 -2.687 0.770", "N -3.102 0.006 0.770", "N -1.557 2.683 0.770", "Al 1.553 -2.689 -1.127", "Al 3.105 -0.001 -1.127", "Al -1.556 -2.689 -1.127", "Al 1.550 2.692 -1.127", "Al -1.553 2.692 -1.127", "Al -3.108 -0.001 -1.127"]}, "run_times": ["r²SCAN relaxation of the perfect crystal, in the DFT code (4 atoms): 10 s on 8 vCPUs (AMD EPYC).", "r²SCAN relaxation of a fault, with single points of it and of the perfect crystal, in the DFT code, 2 runs (22 to 38 atoms): 43 to 101 s each on 16 vCPUs (AMD EPYC).", "a search of a guest's sites and forms on the learned potential PET-MAD (264 atoms): 347 s on 16 vCPUs (AMD EPYC).", "r²SCAN runs of the wide cell without a guest, in the DFT code, 2 runs (264 atoms): 39 to 72 s each on 16 vCPUs (AMD EPYC, Intel Xeon).", "r²SCAN relaxation and single point of a guest at one site, in the DFT code, 26 runs (265 atoms): 239 to 753 s each on 16 vCPUs (AMD EPYC, Intel Xeon).", "HSE06 single points on r²SCAN's structures, in the DFT code (265 atoms): 2,024 s on 32 vCPUs (Intel Xeon).", "PBEsol search for the perfect crystal's volume, in the DFT code (4 atoms): 4 s on 8 vCPUs (AMD EPYC).", "PBEsol single points on r²SCAN's structures, in the DFT code, 3 runs (265 atoms): 97 to 283 s each on 16 vCPUs (AMD EPYC, Intel Xeon)."]}